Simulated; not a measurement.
{"material": "P-3m1 BaMg₂Bi₂(0001) on Pnnm RuP₂(101)", "family": "junctions of semiconductors and insulators", "design": {"substrate": "RuP2", "film": "BaMg2Bi2", "fit": 1}, "method": "One abrupt interface between two stoichiometric slabs in vacuum, at 0 K, with the film strained to the substrate. Indices are on the axes of each space group's standard setting. Each crystal was relaxed beforehand in r²SCAN+rVV10 in VASP. The learned potential PET-MAD ranked its faces and endings, and with D3 chose the arrangement, and but for magnetic metals and some other magnets set the film's thinning and inner displacements and each slab's far face, which DFT holds as they are. r²SCAN+rVV10 in our DFT code (PAW, 480 eV, dipole correction) relaxed up to 6 Å on each side of the interface, and the same atoms of each slab alone, for up to three pairs of endings. The values are those of the pair with the highest work of separation less the cost of its two cuts, which is the potential's less what the bare slabs gain in DFT. Band edges are those of the unstrained bulk crystals in HSE06, plus any spin–orbit shift, lined up by the atoms' potentials in each slab's middle, and followed to the interface along any field there. The spin–orbit shifts of BaMg₂Bi₂ are HSE06's own, on that build. They're how far the whole zone's edges move, against the mean potential, when the coupling is turned on. The spin–orbit shifts of RuP₂ are from r²SCAN in VASP.", "check_against_measurements": {"summary": "The valence offsets were compared with published measurements on 103 pairs, whatever face was measured, and the conduction offsets on 40, many of them derived from measured gaps. They were 0.91 and 0.93 eV off (root mean square). Half of the valence offsets were within 0.38 eV, but 19 missed by over 1 eV, and the worst by 3.9 eV. Sorted afterwards, those with a face that is said to be made neutral by a partly filled plane, or with a warning of a field, did no better than predicting no change, and those with a gap of over 6 eV were about 1.2 eV off. The work and the dipole are unchecked. About a fifth of the library was added after this comparison: most of its magnets, ordered alloys and semimetals, every crystal of over 24 atoms, and those with Pr, Nd or a noble gas.", "properties": {"valence offset": {"bar": "missed, with a mean error in a change of 0.92 eV, against a bar of 0.35 and 1.76 for predicting no change", "least_change_taken_as_resolved": "0.95 eV"}, "conduction offset": {"bar": "missed, with a mean error in a change of 0.70 eV, against a bar of 0.35 and 1.42 for predicting no change", "least_change_taken_as_resolved": "0.95 eV"}}}, "warnings": ["Nothing tests how far the two crystals would react in time, or whether this interface could be grown. Other faces, endings or oxygen contents can give very different values."], "caution": "Some of these results are doubtful; see the notes after them.", "substrate": {"formula": "RuP2", "space_group": "Pnnm", "lattice_lengths_A": [5.105, 5.891, 2.889], "face": "(101)", "cells_in_the_ending": 1, "outer_planes_before_relaxing": "P₂, Ru₂ at 0.4 Å, P₂ at 0.8 Å, P₂ at 2.5 Å", "on_the_relaxed_bare_face": "each element's outermost atom lies at a depth of 0.0 Å for P and 0.4 Å for Ru", "hse06_gap_eV": 1.04, "r2scan_rvv10_gap_without_spin_orbit_coupling_eV": 0.61, "spin_orbit_coupling_included": true, "bare_ionisation_energy_eV": 5.55, "bare_electron_affinity_eV": 4.51}, "film": {"formula": "BaMg2Bi2", "space_group": "P-3m1", "lattice_lengths_A": [4.86, 4.86, 8.248], "face": "(0001)", "cells_in_the_ending": 1, "outer_planes_before_relaxing": "Mg, Bi at 0.9 Å", "on_the_relaxed_bare_face": "each element's outermost atom lies at a depth of 0.0 Å for Mg, 0.6 Å for Bi and 2.9 Å for Ba", "note": "The lattice lengths are the unstrained crystal's, and the bare levels the strained film's.", "hse06_gap_eV": 0.49, "r2scan_rvv10_gap_without_spin_orbit_coupling_eV": 1.05, "spin_orbit_coupling_included": true, "bare_ionisation_energy_eV": 3.55, "bare_electron_affinity_eV": 3.06}, "fit": "5 cells of BaMg₂Bi₂(0001) on 3 of RuP₂(101), with [1-100] along [11-1], in 103.7 Å² and 237 atoms; the film is strained by +2.6% and −1.3% in the plane and −0.4% along its normal", "values": {"valence_offset_eV": 0.53, "conduction_offset_eV": -0.02, "work_of_separation_J_per_m2": 1.4, "shortest_distance_across_A": 2.52, "interface_dipole_eV": -1.47, "alignment": "between types I and II, as the two conduction edges are nearly level"}, "standard_errors": {}, "definitions": {"valence_offset_eV": "The film's valence edge less the substrate's.", "conduction_offset_eV": "The film's conduction edge less the substrate's.", "work_of_separation_J_per_m2": "The energy to part the interface into two relaxed slabs, with the film still strained.", "shortest_distance_across_A": "The shortest distance between an atom of the substrate and one of the film.", "interface_dipole_eV": "How far joining raises the film's levels against the substrate's, from where a common vacuum level puts them."}, "search": ["the learned potential PET-MAD, with D3's dispersion, relaxed 32 placings, and has a work of separation of 1.38 J/m² for this one", "RuP₂ ends, before relaxing and in one cell of its face, in P₂, Ru₂ at 0.4 Å, P₂ at 0.8 Å, P₂ at 2.5 Å", "BaMg₂Bi₂ ends, before relaxing and in one cell of its face, in Mg, Bi at 0.9 Å"], "other_endings": [], "bonding": "shortest distance across 2.52 Å (Mg–P, the film's atom first); contacts within 1.17 times their covalent radii and 0.7 Å of both atoms' shortest: Mg–P 5.8 per nm² at 2.52–2.79 Å, Mg–Ru 5.8 per nm² at 2.60–3.07 Å, Bi–P 1.9 per nm² at 2.78–2.80 Å, Bi–Ru 2.9 per nm² at 3.02–3.13 Å", "structure": {"cell_A": [[5.865, 5.891, 0.0], [-11.731, 5.891, 0.0], [0.0, 0.0, 60.48]], "symbols": "P P Ru Ru P P P P Ru Ru P P P P Ru Ru P P P P Ru Ru P P P P Ru Ru P P P P Ru Ru P P P P Ru Ru P P P P Ru Ru P P P P Ru Ru P P P P Ru Ru P P P P Ru Ru P P P P Ru Ru P P P P Ru Ru P P P P Ru Ru P P P P Ru Ru P P P P Ru Ru P P P P Ru Ru P P P P Ru Ru P P P P Ru Ru P P P P Ru Ru P P P P Ru Ru P P P P Ru Ru P P P P Ru Ru P P P P Ru Ru P P P P Ru Ru P P P P Ru Ru P P P P Ru Ru P P Mg Bi Ba Bi Mg Mg Bi Ba Bi Mg Mg Bi Ba Bi Mg Mg Bi Ba Bi Mg Mg Bi Ba Bi Mg Mg Bi Ba Bi Mg Mg Bi Ba Bi Mg Mg Bi Ba Bi Mg Mg Bi Ba Bi Mg Mg Bi Ba Bi Mg Mg Bi Ba Bi Mg Mg Bi Ba Bi Mg Mg Bi Ba Bi Mg Mg Bi Ba Bi Mg Mg Bi Ba Bi Mg", "substrate_atoms": 162, "positions_from_the_learned_potential_A": [[-6.91, 3.72, 7.78], [-9.84, 5.12, 7.77], [-0.27, 5.83, 8.18], [-3.2, 8.9, 8.18], [-5.4, 8.08, 8.29], [-2.46, 6.65, 8.29], [-2.48, 9.57, 10.18], [-5.41, 11.05, 10.18], [-1.76, 5.9, 10.61], [-4.69, 8.83, 10.61], [-1.02, 8.09, 10.98], [-3.95, 6.64, 10.98], [-3.91, 9.58, 12.68], [-6.85, 5.15, 12.68], [-3.19, 5.89, 13.09], [-0.26, 8.84, 13.09], [-2.47, 8.09, 13.5], [-5.41, 6.64, 13.5], [-5.34, 9.58, 15.2], [-8.27, 5.15, 15.2], [-4.62, 5.89, 15.6], [-1.68, 8.84, 15.6], [-3.9, 8.09, 16.01], [-0.96, 6.64, 16.01], [-6.76, 3.69, 17.71], [-9.69, 5.15, 17.71], [-0.17, 5.89, 18.12], [-3.11, 8.84, 18.12], [-5.32, 8.09, 18.52], [-2.39, 6.64, 18.52], [-2.32, 9.58, 20.22], [-5.25, 11.04, 20.22], [-1.6, 5.89, 20.63], [-4.53, 8.84, 20.63], [-0.88, 8.09, 21.04], [-3.81, 6.64, 21.04], [-3.74, 9.58, 22.74], [-6.67, 5.15, 22.74], [-3.02, 5.89, 23.15], [-0.09, 8.84, 23.15], [-2.3, 8.09, 23.55], [-5.23, 6.64, 23.55], [-5.18, 9.58, 25.25], [-8.11, 5.14, 25.23], [-4.42, 5.88, 25.63], [-1.52, 8.84, 25.67], [-3.73, 8.11, 26.09], [-0.78, 6.62, 26.05], [-6.67, 3.73, 27.92], [-9.56, 5.15, 27.85], [-5.9, 5.95, 27.99], [-2.98, 8.78, 28.16], [-5.17, 8.06, 28.32], [-2.2, 6.62, 28.49], [-6.91, 9.61, 7.78], [1.89, 5.12, 7.77], [-6.13, 5.83, 8.18], [2.66, 3.01, 8.18], [0.47, 2.19, 8.29], [-8.33, 6.65, 8.29], [3.39, 3.68, 10.18], [0.46, 5.16, 10.18], [-7.62, 5.9, 10.61], [1.17, 2.94, 10.61], [-6.89, 8.09, 10.98], [-9.82, 6.64, 10.98], [1.95, 3.69, 12.68], [4.88, 5.15, 12.68], [-9.06, 5.89, 13.09], [-6.13, 8.84, 13.09], [-8.34, 8.09, 13.5], [0.46, 0.74, 13.5], [0.53, 3.69, 15.2], [3.46, 5.15, 15.2], [-10.48, 5.89, 15.6], [-7.55, 8.84, 15.6], [1.97, 2.2, 16.01], [-6.83, 6.64, 16.01], [-6.76, 9.58, 17.71], [2.04, 5.15, 17.71], [-6.04, 5.89, 18.12], [2.76, 2.95, 18.12], [0.55, 2.2, 18.52], [-8.25, 6.64, 18.52], [3.55, 3.69, 20.22], [0.62, 5.15, 20.22], [-7.46, 5.89, 20.63], [1.34, 2.95, 20.63], [-6.74, 8.09, 21.04], [-9.67, 6.64, 21.04], [2.13, 3.69, 22.74], [5.06, 5.15, 22.74], [-8.89, 5.89, 23.15], [-5.95, 8.84, 23.15], [-8.16, 8.09, 23.55], [0.63, 0.74, 23.55], [0.69, 3.7, 25.22], [3.62, 5.14, 25.23], [-10.32, 5.88, 25.67], [-7.38, 8.85, 25.6], [2.13, 2.21, 26.0], [-6.66, 6.63, 25.98], [-6.67, 9.59, 27.87], [2.13, 5.1, 27.89], [-0.05, 0.04, 28.16], [-8.83, 8.8, 27.98], [0.77, 2.22, 28.46], [-8.05, 6.68, 28.56], [-1.04, 3.72, 7.78], [-3.98, 5.12, 7.77], [5.6, 5.83, 8.18], [-3.2, 3.01, 8.18], [0.47, 8.08, 8.29], [3.4, 6.65, 8.29], [-2.48, 3.68, 10.18], [-5.41, 5.16, 10.18], [4.11, 5.9, 10.61], [-4.69, 2.94, 10.61], [-1.02, 2.2, 10.98], [1.91, 6.64, 10.98], [-3.91, 3.69, 12.68], [-0.98, 5.15, 12.68], [2.67, 5.89, 13.09], [-0.26, 2.95, 13.09], [-2.47, 2.2, 13.5], [0.46, 6.64, 13.5], [-5.34, 3.69, 15.2], [-2.4, 5.15, 15.2], [1.25, 5.89, 15.6], [-1.68, 2.95, 15.6], [-3.9, 2.2, 16.01], [-0.96, 0.74, 16.01], [-0.89, 3.69, 17.71], [-3.83, 5.15, 17.71], [5.69, 5.89, 18.12], [-3.11, 2.95, 18.12], [0.55, 8.09, 18.52], [3.48, 6.64, 18.52], [-2.32, 3.69, 20.22], [-5.25, 5.15, 20.22], [4.27, 5.89, 20.63], [-4.53, 2.95, 20.63], [-0.88, 2.2, 21.04], [2.06, 6.64, 21.04], [-3.74, 3.69, 22.74], [-0.81, 5.15, 22.74], [2.85, 5.89, 23.15], [-0.09, 2.95, 23.15], [-2.3, 2.2, 23.55], [0.63, 6.64, 23.55], [-5.18, 3.7, 25.25], [-2.24, 5.14, 25.24], [1.42, 5.89, 25.62], [-1.52, 2.95, 25.66], [-3.72, 2.22, 26.05], [-0.81, 0.72, 26.09], [-0.77, 3.71, 27.86], [-3.75, 5.13, 27.88], [-0.06, 5.93, 28.07], [-3.0, 2.88, 28.13], [0.7, 8.08, 28.47], [3.64, 6.63, 28.33], [-2.94, 7.86, 52.71], [-0.22, 7.05, 52.17], [-2.17, 5.09, 49.88], [-2.97, 7.82, 47.69], [-0.25, 7.02, 46.76], [-2.96, 7.84, 44.75], [-0.24, 7.04, 43.82], [-2.19, 5.08, 41.65], [-2.97, 7.82, 39.47], [-0.25, 7.02, 38.55], [-2.96, 7.84, 36.53], [-0.24, 7.04, 35.6], [-2.25, 5.07, 33.48], [-2.9, 7.82, 31.06], [-0.21, 6.75, 30.63], [5.27, 5.51, 52.71], [-3.74, 10.59, 52.17], [-5.69, 8.63, 49.88], [5.24, 5.47, 47.69], [-3.77, 10.55, 46.76], [5.25, 5.49, 44.75], [-3.75, 10.58, 43.82], [-5.71, 8.61, 41.65], [5.24, 5.47, 39.47], [-3.77, 10.55, 38.55], [5.25, 5.49, 36.53], [-3.75, 10.58, 35.6], [-5.75, 8.62, 33.38], [5.19, 5.47, 31.07], [-3.87, 10.53, 30.34], [-7.64, 6.69, 52.71], [-4.91, 5.88, 52.17], [-6.87, 3.91, 49.88], [-7.66, 6.65, 47.69], [-4.94, 5.84, 46.76], [-7.65, 6.67, 44.75], [-4.93, 5.86, 43.82], [-6.88, 3.9, 41.65], [-7.66, 6.65, 39.47], [-4.94, 5.84, 38.55], [-7.65, 6.67, 36.53], [-4.93, 5.86, 35.6], [-6.85, 3.85, 33.41], [-7.77, 6.57, 31.32], [-4.98, 5.83, 30.48], [-4.12, 3.15, 52.71], [-1.39, 2.34, 52.17], [2.52, 6.27, 49.88], [-4.15, 3.11, 47.69], [-1.42, 2.31, 46.76], [-4.13, 3.13, 44.75], [-1.41, 2.33, 43.82], [2.5, 6.25, 41.65], [-4.15, 3.11, 39.47], [-1.42, 2.31, 38.55], [-4.13, 3.13, 36.53], [-1.41, 2.33, 35.6], [2.57, 6.26, 33.43], [-4.06, 3.06, 30.97], [-1.18, 2.4, 30.29], [0.58, 4.33, 52.71], [3.3, 3.52, 52.17], [1.34, 1.56, 49.88], [0.55, 4.29, 47.69], [3.27, 3.48, 46.76], [0.56, 4.31, 44.75], [3.28, 3.51, 43.82], [1.33, 1.54, 41.65], [0.55, 4.29, 39.47], [3.27, 3.48, 38.55], [0.56, 4.31, 36.53], [3.28, 3.51, 35.6], [1.26, 1.48, 33.49], [0.5, 4.26, 31.7], [3.06, 3.5, 30.55]], "relaxed_positions_A": [[-6.91, 3.72, 7.78], [-9.84, 5.12, 7.77], [-0.27, 5.83, 8.18], [-3.2, 8.9, 8.18], [-5.4, 8.08, 8.29], [-2.46, 6.65, 8.29], [-2.48, 9.57, 10.18], [-5.41, 11.05, 10.18], [-1.76, 5.9, 10.61], [-4.69, 8.83, 10.61], [-1.02, 8.09, 10.98], [-3.95, 6.64, 10.98], [-3.91, 9.58, 12.68], [-6.85, 5.15, 12.68], [-3.19, 5.89, 13.09], [-0.26, 8.84, 13.09], [-2.47, 8.09, 13.5], [-5.41, 6.64, 13.5], [-5.34, 9.58, 15.2], [-8.27, 5.15, 15.2], [-4.62, 5.89, 15.6], [-1.68, 8.84, 15.6], [-3.9, 8.09, 16.01], [-0.96, 6.64, 16.01], [-6.76, 3.69, 17.71], [-9.69, 5.15, 17.71], [-0.17, 5.89, 18.12], [-3.11, 8.84, 18.12], [-5.32, 8.09, 18.52], [-2.39, 6.64, 18.52], [-2.32, 9.58, 20.22], [-5.25, 11.04, 20.22], [-1.6, 5.89, 20.63], [-4.53, 8.84, 20.63], [-0.88, 8.09, 21.04], [-3.81, 6.64, 21.04], [-3.74, 9.58, 22.74], [-6.67, 5.15, 22.74], [-3.02, 5.89, 23.15], [-0.09, 8.84, 23.15], [-2.3, 8.09, 23.55], [-5.23, 6.64, 23.55], [-5.17, 9.57, 25.27], [-8.1, 5.13, 25.23], [-4.41, 5.87, 25.64], [-1.51, 8.85, 25.67], [-3.72, 8.08, 26.07], [-0.79, 6.65, 26.03], [-6.73, 3.75, 27.93], [-9.6, 5.13, 27.85], [-5.96, 5.95, 28.01], [-3.02, 8.77, 28.19], [-5.21, 8.03, 28.38], [-2.27, 6.58, 28.48], [-6.91, 9.61, 7.78], [1.89, 5.12, 7.77], [-6.13, 5.83, 8.18], [2.66, 3.01, 8.18], [0.47, 2.19, 8.29], [-8.33, 6.65, 8.29], [3.39, 3.68, 10.18], [0.46, 5.16, 10.18], [-7.62, 5.9, 10.61], [1.17, 2.94, 10.61], [-6.89, 8.09, 10.98], [-9.82, 6.64, 10.98], [1.95, 3.69, 12.68], [4.88, 5.15, 12.68], [-9.06, 5.89, 13.09], [-6.13, 8.84, 13.09], [-8.34, 8.09, 13.5], [0.46, 0.74, 13.5], [0.53, 3.69, 15.2], [3.46, 5.15, 15.2], [-10.48, 5.89, 15.6], [-7.55, 8.84, 15.6], [1.97, 2.2, 16.01], [-6.83, 6.64, 16.01], [-6.76, 9.58, 17.71], [2.04, 5.15, 17.71], [-6.04, 5.89, 18.12], [2.76, 2.95, 18.12], [0.55, 2.2, 18.52], [-8.25, 6.64, 18.52], [3.55, 3.69, 20.22], [0.62, 5.15, 20.22], [-7.46, 5.89, 20.63], [1.34, 2.95, 20.63], [-6.74, 8.09, 21.04], [-9.67, 6.64, 21.04], [2.13, 3.69, 22.74], [5.06, 5.15, 22.74], [-8.89, 5.89, 23.15], [-5.95, 8.84, 23.15], [-8.16, 8.09, 23.55], [0.63, 0.74, 23.55], [0.7, 3.7, 25.23], [3.64, 5.14, 25.24], [-10.3, 5.87, 25.68], [-7.37, 8.85, 25.61], [2.14, 2.19, 25.99], [-6.66, 6.65, 25.98], [-6.74, 9.58, 27.89], [2.03, 5.07, 27.92], [-0.1, 0.03, 28.17], [-8.92, 8.78, 28.02], [0.73, 2.21, 28.5], [-8.1, 6.66, 28.56], [-1.04, 3.72, 7.78], [-3.98, 5.12, 7.77], [5.6, 5.83, 8.18], [-3.2, 3.01, 8.18], [0.47, 8.08, 8.29], [3.4, 6.65, 8.29], [-2.48, 3.68, 10.18], [-5.41, 5.16, 10.18], [4.11, 5.9, 10.61], [-4.69, 2.94, 10.61], [-1.02, 2.2, 10.98], [1.91, 6.64, 10.98], [-3.91, 3.69, 12.68], [-0.98, 5.15, 12.68], [2.67, 5.89, 13.09], [-0.26, 2.95, 13.09], [-2.47, 2.2, 13.5], [0.46, 6.64, 13.5], [-5.34, 3.69, 15.2], [-2.4, 5.15, 15.2], [1.25, 5.89, 15.6], [-1.68, 2.95, 15.6], [-3.9, 2.2, 16.01], [-0.96, 0.74, 16.01], [-0.89, 3.69, 17.71], [-3.83, 5.15, 17.71], [5.69, 5.89, 18.12], [-3.11, 2.95, 18.12], [0.55, 8.09, 18.52], [3.48, 6.64, 18.52], [-2.32, 3.69, 20.22], [-5.25, 5.15, 20.22], [4.27, 5.89, 20.63], [-4.53, 2.95, 20.63], [-0.88, 2.2, 21.04], [2.06, 6.64, 21.04], [-3.74, 3.69, 22.74], [-0.81, 5.15, 22.74], [2.85, 5.89, 23.15], [-0.09, 2.95, 23.15], [-2.3, 2.2, 23.55], [0.63, 6.64, 23.55], [-5.17, 3.69, 25.26], [-2.23, 5.14, 25.24], [1.44, 5.89, 25.65], [-1.5, 2.94, 25.69], [-3.72, 2.19, 26.05], [-0.78, 0.74, 26.06], [-0.84, 3.73, 27.88], [-3.8, 5.1, 27.88], [-0.14, 5.93, 28.08], [-3.04, 2.87, 28.18], [0.62, 8.09, 28.48], [3.56, 6.59, 28.39], [-3.16, 7.92, 52.75], [-0.44, 7.11, 52.22], [-2.4, 5.15, 49.93], [-3.19, 7.88, 47.74], [-0.47, 7.08, 46.81], [-3.18, 7.9, 44.79], [-0.46, 7.1, 43.87], [-2.41, 5.13, 41.69], [-3.19, 7.88, 39.52], [-0.47, 7.08, 38.59], [-3.18, 7.9, 36.57], [-0.46, 7.1, 35.65], [-2.48, 5.15, 33.53], [-3.12, 7.94, 31.2], [-0.47, 6.76, 30.61], [5.05, 5.57, 52.75], [-3.96, 10.65, 52.22], [-5.91, 8.69, 49.93], [5.02, 5.53, 47.74], [-3.99, 10.61, 46.81], [5.03, 5.55, 44.79], [-3.98, 10.64, 43.87], [-5.93, 8.67, 41.69], [5.02, 5.53, 39.52], [-3.99, 10.61, 38.59], [5.03, 5.55, 36.57], [-3.98, 10.64, 35.65], [-5.97, 8.65, 33.4], [4.89, 5.5, 31.05], [-4.14, 10.55, 30.29], [-7.86, 6.75, 52.75], [-5.13, 5.93, 52.22], [-7.09, 3.97, 49.93], [-7.89, 6.7, 47.74], [-5.16, 5.9, 46.81], [-7.87, 6.72, 44.79], [-5.15, 5.92, 43.87], [-7.1, 3.96, 41.69], [-7.89, 6.7, 39.52], [-5.16, 5.9, 38.59], [-7.87, 6.72, 36.57], [-5.15, 5.92, 35.65], [-7.08, 3.92, 33.45], [-8.03, 6.59, 31.34], [-5.15, 5.89, 30.49], [-4.34, 3.21, 52.75], [-1.61, 2.4, 52.22], [2.3, 6.33, 49.93], [-4.37, 3.17, 47.74], [-1.64, 2.37, 46.81], [-4.35, 3.19, 44.79], [-1.63, 2.39, 43.87], [2.28, 6.31, 41.69], [-4.37, 3.17, 39.52], [-1.64, 2.37, 38.59], [-4.35, 3.19, 36.57], [-1.63, 2.39, 35.65], [2.34, 6.32, 33.48], [-4.24, 3.08, 30.94], [-1.28, 2.46, 30.29], [0.36, 4.39, 52.75], [3.08, 3.58, 52.22], [1.12, 1.62, 49.93], [0.33, 4.35, 47.74], [3.05, 3.54, 46.81], [0.34, 4.37, 44.79], [3.06, 3.57, 43.87], [1.11, 1.6, 41.69], [0.33, 4.35, 39.52], [3.05, 3.54, 38.59], [0.34, 4.37, 36.57], [3.06, 3.57, 35.65], [1.05, 1.52, 33.54], [0.26, 4.29, 31.85], [2.72, 3.5, 30.55]], "largest_force_eV_per_A": 0.062}, "notes_on_the_results": {"warnings": ["The slab of RuP₂ carries a field, by which its levels are put 0.16 eV lower at the interface than in its middle. The values are less sure for that.", "Alone, the slab of RuP₂ has states deep in its gap, as a face that isn't fully reconstructed does. Its bare levels, the dipole and the work may therefore be far from a real surface's, and so may the line-up where the crystals hardly bond.", "The joined cell has next to no gap in r²SCAN, so the offsets depend on how the states there are filled.", "The comparison with measurements had no search of the whole zone, and took every spin–orbit shift from r²SCAN, so it doesn't test how the edges of BaMg₂Bi₂ are found here."]}, "run_times": ["structure search with the learned potential PET-MAD and D3 (237 atoms): 534 s on 16 vCPUs (AMD EPYC).", "r²SCAN+rVV10 potentials and edges of a bulk crystal in our DFT code, 2 runs (5 to 6 atoms): 4 to 6 s each on 16 vCPUs (AMD EPYC).", "HSE06 band edges of a bulk crystal in our DFT code, 2 runs (5 to 6 atoms): 5 to 9 s each on 16 vCPUs (AMD EPYC).", "r²SCAN+rVV10 relaxation of a slab in our DFT code, 3 runs (75 to 237 atoms): 64 to 1,456 s each on 16 vCPUs (AMD EPYC).", "r²SCAN+rVV10 single point of a slab in our DFT code (237 atoms): 263 s on 60 vCPUs (AMD EPYC).", "r²SCAN+rVV10 single point of a slab in our DFT code, 2 runs (75 to 162 atoms): 72 to 162 s each on 16 vCPUs (AMD EPYC).", "HSE06 band edges of RuP₂, at listed points and over the zone, in our DFT code (6 atoms): 15 s on 16 vCPUs (Intel Xeon).", "HSE06 band edges of BaMg₂Bi₂, at listed points and over the zone, in our DFT code (5 atoms): 14 s on 16 vCPUs (Intel Xeon).", "HSE06 band edges of BaMg₂Bi₂ over the zone, without and with spin–orbit coupling, each started from r²SCAN, in our DFT code (5 atoms): 392 s on 16 vCPUs (Intel Xeon)."]}